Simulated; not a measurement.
{"formula": "NaTlS2O7", "space_group": "P-1", "property": "Bader charges", "method": {"name": "r²SCAN, with Bader's analysis of the density", "program": "our DFT code", "known_error": "In our tests on over 100 crystals, our DFT code's and VASP's mean charges of an element differed by 0.01 e in the median, and by about 0.3 e at most, in perchlorates, where our DFT code's match a calculation with all the electrons."}, "notes": ["Sites are numbered by element in the order of the structure's list, and are given only where an element's atoms differ by 0.05 e or more.", "A Bader charge is not an oxidation state: in a salt it's usually smaller, and in an alloy it also counts how the atoms share the space.", "Our own script averages the atoms' charges, and gives any maximum of the density on a bond between two like atoms of a non-metal or metalloid to those atoms.", "The values leave out spin–orbit coupling.", "The remaining notes are on the crystal's structure and ground state.", "The gap in r²SCAN is typically 20 to 30% too narrow, by our tests.", "With spin–orbit coupling a gap in r²SCAN is usually too narrow, so it needn't be nearer the real one than the gap without."], "values": {"mean_charges_e": {"Na": 0.91, "Tl": 0.89, "S": 3.98, "O": -1.39}, "charges_of_unlike_sites_e": {"O1": -1.42, "O2": -1.43, "O3": -1.4, "O4": -1.28, "O5": -1.41, "O6": -1.41, "O7": -1.41}, "mean_basin_volumes_Å3": {"Na": 8.7, "Tl": 29.3, "S": 3.8, "O": 16.5}}, "structure": {"cell": {"a": 5.955, "b": 7.274, "c": 7.587, "alpha": 100.46, "beta": 90.82, "gamma": 93.68}, "sites": [["Na", "2i", 0.2014, 0.1458, 0.3981], ["Tl", "2i", 0.2211, 0.2836, 0.9268], ["S", "2i", 0.2806, 0.6723, 0.4167], ["S", "2i", 0.2957, 0.7844, 0.8058], ["O", "2i", 0.0963, 0.8902, 0.8074], ["O", "2i", 0.1104, 0.8068, 0.4092], ["O", "2i", 0.2251, 0.4878, 0.3135], ["O", "2i", 0.2721, 0.6253, 0.6222], ["O", "2i", 0.2974, 0.6683, 0.9421], ["O", "2i", 0.4931, 0.25, 0.6027], ["O", "2i", 0.4958, 0.1046, 0.2042]], "relaxed_in": "r²SCAN", "starting_structure": "a guess, made by putting other elements into another crystal's structure, and relaxing or resizing it with learned potentials"}, "ground_state": {"method": "r²SCAN", "program": "our DFT code", "energy_above_hull_meV_per_atom": 0, "magnetic_order": "none"}, "run_times": {"this_property": ["Our DFT code, r²SCAN single point with Bader charges (22 atoms, 120 k-points): 24 s on 16 vCPUs (Intel Xeon)."]}}